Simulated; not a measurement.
{"title": "N dissolved in W₂C, between its sites and at its vacancies", "series": ["Light impurities in W₂C, at C vacancies", "Light impurities in W₂C, at W vacancies", "Light impurities in W₂C, between the sites", "N in conducting carbides, at vacancies", "N in conducting carbides, between the sites"], "method": "Plane-wave PAW DFT in VASP 6.6.1, in a neutral periodic cell of the ideal crystal, of fixed size, with no spin–orbit coupling. The supercells have no spin, though PBEsol tested the guest's main structures for a moment. The learned potentials PET-OMat-S 1.0 and PET-MAD-S 1.6 proposed structures and shaped the optimiser's steps, and give none of the values. r²SCAN relaxed them with quicker settings: a coarse 2×2×2 k-mesh, a smearing of 0.2 eV, a cutoff of 400 eV, and softer PAW datasets, some with fewer semicore shells. Those also gave the guest's force constants, by central differences with the host held still. Its final energies are single points at 500 eV, with the recommended or harder datasets, on a 5×5×5 mesh in the coarse mesh's density (Harris's energy), extrapolated from a smearing of 0.1 eV to none. For those each structure was given any symmetry that it had within 0.1 Å, and stretched to those datasets' lattice, which was relaxed at 800 eV. r²SCAN+rVV10, PBEsol and RPBE gave single points at those structures on the coarse mesh, stretched to each one's own lattice (for r²SCAN+rVV10 only to first order, by the pressure), and take r²SCAN's correction for the mesh and its force constants. Each relaxed its own gases and elements.", "search": "Each potential relaxed the guest from starts all over the crystal and within 2.8 Å of each vacancy, and shook the lowest forms. Forms with a neighbour of another element in the vacancy, and the guest at that neighbour's site, were also sought. r²SCAN screened the unlike low ones by single points, and relaxed the likeliest. A lower form can be missed, and the guest meets no other defect or guest. Twenty random cases were searched again, harder and from another seed but with the same potentials. They gave no lower interstitial, and one trap that was 0.04 eV lower. ", "definitions": "A solution energy is that of putting one guest atom in the crystal, in the lowest form found, and is positive where that costs energy. It's static unless it has the zero-point energies, of the guest and the gas alone. At a vacancy the guest may take the empty site or lie beside it, and the removed atom joins its own pure element (diamond; body-centred cubic W), so those energies are lower in a crystal that is poor in that element, and the sites are not for one equilibrium. A binding energy is that gained when an interstitial guest meets a vacancy that is already there. A solubility is the guests per host atom in equilibrium with 1 bar of each named gas, for an ideal gas and guests that don't meet. Above about −2 it only says how far the guest's activity must fall for the solution to be dilute, and any compound that the guest forms with the host would cap it. Values at a temperature count the guest's own harmonic vibrations and its equivalent places, but not the host's vibrations, expansion, melting or changes of phase, which can be worth a decade or two. A relaxation volume is the defect's swelling of the crystal at a fixed shape: the rise in the cell's pressure times its volume, over the bulk modulus for an even scaling of the perfect crystal. A free crystal's can differ much where the crystal is anisotropic or its atoms shift under pressure, and a small one even in sign. The strain energy is roughly what the even swelling would release, and hasn't been taken off.", "known_errors": "We found no sound measurement for this sort of guest and host, so these values are unchecked. In tests, a still finer mesh moved solution and binding energies by up to 0.07 eV (6%) in eight cases, harder datasets at 600 eV by up to 0.04 eV (1%) in six, and a self-consistent density moved five solution energies by up to 0.03 eV (1%). Seventeen metals' vacancies were within 3% of a second program's. The fine mesh's own correction can be 0.6 eV (20 to 60%), so the other methods, which borrow it, aren't wholly independent. The cell's size wasn't tested. Relaxation volumes come from the coarse mesh, and were up to 12% off for five interstitials, and probably about 20% for copper's vacancy, though one doubtful test gave 50%.", "doubts": ["Some of these results are doubtful; see the notes after them."], "host": {"name": "W₂C", "structure": "ε-Fe₂N type, a hexagonal metal with half its octahedral holes filled", "space_group": "P-31m (162)", "r²SCAN lattice constants, Å": [5.234, 5.234, 4.748], "r²SCAN bulk modulus, under a uniform stretch with no relaxation, GPa": 356, "supercell": "108 sites, about 11 Å or more from their images", "formation energy, eV per atom": {"r²SCAN": -0.01, "r²SCAN+rVV10": -0.01, "PBEsol": -0.07, "RPBE": -0.04}, "r²SCAN mean Bader charges, e": {"W": 0.85, "C": -1.71}}, "forms": {"as an interstitial": {"solution energy, eV": {"from N₂ gas": {"static": {"r²SCAN": 0.95, "r²SCAN+rVV10": 0.79, "PBEsol": 0.6, "RPBE": 1.43}, "with zero-point energies": {"r²SCAN": 0.97, "r²SCAN+rVV10": 0.81, "PBEsol": 0.62, "RPBE": 1.46}}, "from NH₃, leaving H₂": {"static": {"r²SCAN": 1.94, "r²SCAN+rVV10": 1.79, "PBEsol": 1.83, "RPBE": 2.25}, "with zero-point energies": {"r²SCAN": 1.52, "r²SCAN+rVV10": 1.37, "PBEsol": 1.42, "RPBE": 1.84}}}, "agreement": "r²SCAN, r²SCAN+rVV10, PBEsol and RPBE put the static solution energy from N₂ gas from 0.60 to 1.43 eV, a spread of 87% of r²SCAN's value.", "log₁₀ of the solubility in this form": {"under N₂": {"100 °C": {"r²SCAN": -17.4, "r²SCAN+rVV10": -15.2, "PBEsol": -12.7, "RPBE": -23.9}, "400 °C": {"r²SCAN": -11.6, "r²SCAN+rVV10": -10.4, "PBEsol": -9.0, "RPBE": -15.2}, "800 °C": {"r²SCAN": -8.8, "r²SCAN+rVV10": -8.1, "PBEsol": -7.2, "RPBE": -11.1}}, "under NH₃ and H₂": {"100 °C": {"r²SCAN": -20.7, "r²SCAN+rVV10": -18.6, "PBEsol": -19.3, "RPBE": -25.0}, "400 °C": {"r²SCAN": -10.9, "r²SCAN+rVV10": -9.7, "PBEsol": -10.1, "RPBE": -13.2}, "800 °C": {"r²SCAN": -6.1, "r²SCAN+rVV10": -5.4, "PBEsol": -5.6, "RPBE": -7.6}}}, "r²SCAN's lowest form": {"form": "The guest is on a site of C, 0.04 Å from its centre. Site with no atom of its own within 0.7 Å: C (3.1 Å from the guest). An atom of C (3.8 Å from the guest) lies off the sites, or shares one. An atom of C (3.8 Å from the guest) lies off the sites, or shares one.", "guest's nearest atoms' distances, Å": {"W": [2.1, 2.1, 2.12, 2.12, 2.15, 2.15]}, "guest's Bader charge, e": -1.65, "guest's Bader volume, Å³": 8.7, "quanta of the guest's vibrations, meV": [56, 67, 74], "relaxation volume, Å³": 4.0, "strain energy of the fixed cell, eV": 0.01, "atoms around the guest (x y z from it, Å)": "W 1.77 0.01 -1.13; W 0.88 -1.54 1.13; W -0.92 1.51 -1.17; W -1.77 0.04 1.17; W 0.95 1.51 1.19; W -0.84 -1.58 -1.19; C 0.03 3.01 0.00; C -2.59 -1.53 0.00"}, "other low forms": [{"static energy over that form, eV": {"r²SCAN": 0.04, "r²SCAN+rVV10": 0.04, "PBEsol": 0.04, "RPBE": 0.03}, "in r²SCAN": {"form": "The guest lies 2.02 Å from the nearest site, which is one of W. Site with no atom of its own within 0.7 Å: C (2.2 Å from the guest). An atom of C (4.5 Å from the guest) lies off the sites, or shares one.", "guest's nearest atoms' distances, Å": {"W": [2.09, 2.09, 2.09, 2.19, 2.19, 2.19], "C": [2.63]}, "guest's Bader charge, e": -1.6, "guest's Bader volume, Å³": 8.6, "quanta of the guest's vibrations, meV": [62, 65, 65], "relaxation volume, Å³": 4.0, "strain energy of the fixed cell, eV": 0.01, "atoms around the guest (x y z from it, Å)": "W 0.86 1.58 -1.06; W 0.94 -1.54 -1.06; W -1.80 -0.04 -1.06; W -0.89 -1.49 1.34; W -0.85 1.52 1.34; W 1.74 -0.03 1.34; C 0.00 0.00 2.63; C 2.59 1.49 0.15; C 0.00 -2.99 0.15; C -2.59 1.50 0.15"}}, {"static energy over that form, eV": {"r²SCAN": 0.09, "r²SCAN+rVV10": 0.1, "PBEsol": 0.11, "RPBE": 0.07}, "in r²SCAN": {"form": "The guest is on a site of C, 0.23 Å from its centre. An atom of C (2.6 Å from the guest) lies off the sites, or shares one.", "guest's nearest atoms' distances, Å": {"W": [2.08, 2.08, 2.08, 2.21, 2.21, 2.21], "C": [2.57]}, "guest's Bader charge, e": -1.59, "guest's Bader volume, Å³": 8.6, "quanta of the guest's vibrations, meV": [59, 65, 65], "relaxation volume, Å³": 4.5, "strain energy of the fixed cell, eV": 0.02, "atoms around the guest (x y z from it, Å)": "W -0.96 1.56 -0.99; W 1.83 0.05 -0.99; W -0.87 -1.61 -0.99; W 0.94 1.48 1.35; W 0.82 -1.55 1.35; W -1.75 0.07 1.35; C 0.00 0.00 2.57; C 2.62 -1.52 0.22; C 0.01 3.03 0.22; C -2.63 -1.51 0.22"}}]}, "at the C vacancy": {"site": "C has 2 kinds of site, and its lowest vacancy found is on the Wyckoff site 2d alone, and on the site 1a with the guest, so the binding energy includes that move.", "lone vacancy's formation energy, eV": {"r²SCAN": 0.09, "r²SCAN+rVV10": 0.1, "PBEsol": 0.18, "RPBE": 0.08}, "solution energy, with the making of the vacancy, eV": {"from N₂ gas": {"static": {"r²SCAN": -0.1, "r²SCAN+rVV10": -0.24, "PBEsol": -0.34, "RPBE": 0.41}, "with zero-point energies": {"r²SCAN": -0.07, "r²SCAN+rVV10": -0.22, "PBEsol": -0.32, "RPBE": 0.43}}, "from NH₃, leaving H₂": {"static": {"r²SCAN": 0.9, "r²SCAN+rVV10": 0.75, "PBEsol": 0.88, "RPBE": 1.23}, "with zero-point energies": {"r²SCAN": 0.48, "r²SCAN+rVV10": 0.33, "PBEsol": 0.48, "RPBE": 0.82}}}, "binding energy, eV": {"static": {"r²SCAN": 1.14, "r²SCAN+rVV10": 1.13, "PBEsol": 1.12, "RPBE": 1.1}, "with zero-point energies": {"r²SCAN": 1.13, "r²SCAN+rVV10": 1.13, "PBEsol": 1.12, "RPBE": 1.1}}, "agreement": "r²SCAN, r²SCAN+rVV10, PBEsol and RPBE put the static binding energy from 1.10 to 1.14 eV, a spread of 4% of r²SCAN's value.", "log₁₀ of the vacancies per host atom that would trap half of the guests": {"100 °C": {"r²SCAN": -15.1, "r²SCAN+rVV10": -15.0, "PBEsol": -14.9, "RPBE": -14.6}, "400 °C": {"r²SCAN": -8.2, "r²SCAN+rVV10": -8.2, "PBEsol": -8.1, "RPBE": -7.9}, "800 °C": {"r²SCAN": -4.9, "r²SCAN+rVV10": -4.9, "PBEsol": -4.9, "RPBE": -4.8}}, "in r²SCAN": {"form": "The guest is on a site of C, 0.0 Å from its centre.", "guest's nearest atoms' distances, Å": {"W": [2.11, 2.11, 2.11, 2.11, 2.11, 2.11]}, "guest's Bader charge, e": -1.68, "guest's Bader volume, Å³": 8.5, "quanta of the guest's vibrations, meV": [59, 71, 71], "relaxation volume, Å³": -0.9, "strain energy of the fixed cell, eV": 0.0, "atoms around the guest (x y z from it, Å)": "W 0.88 -1.52 -1.17; W -1.76 0.00 -1.17; W 0.88 1.52 -1.17; W -0.88 -1.52 1.17; W 1.76 0.00 1.17; W -0.88 1.52 1.17; W 1.75 3.03 1.19; W -1.75 3.03 -1.19"}}, "at the W vacancy": {"lone vacancy's formation energy, eV": {"r²SCAN": 1.37, "r²SCAN+rVV10": 1.54, "PBEsol": 1.87, "RPBE": 1.39}, "solution energy, with the making of the vacancy, eV": {"from N₂ gas": {"static": {"r²SCAN": 1.35, "r²SCAN+rVV10": 1.37, "PBEsol": 1.56, "RPBE": 1.84}, "with zero-point energies": {"r²SCAN": 1.38, "r²SCAN+rVV10": 1.4, "PBEsol": 1.59, "RPBE": 1.87}}, "from NH₃, leaving H₂": {"static": {"r²SCAN": 2.35, "r²SCAN+rVV10": 2.37, "PBEsol": 2.79, "RPBE": 2.66}, "with zero-point energies": {"r²SCAN": 1.93, "r²SCAN+rVV10": 1.95, "PBEsol": 2.39, "RPBE": 2.26}}}, "binding energy, eV": {"static": {"r²SCAN": 0.97, "r²SCAN+rVV10": 0.96, "PBEsol": 0.91, "RPBE": 0.98}, "with zero-point energies": {"r²SCAN": 0.96, "r²SCAN+rVV10": 0.96, "PBEsol": 0.9, "RPBE": 0.97}}, "agreement": "r²SCAN, r²SCAN+rVV10, PBEsol and RPBE put the static binding energy from 0.91 to 0.98 eV, a spread of 7% of r²SCAN's value.", "log₁₀ of the vacancies per host atom that would trap half of the guests": {"100 °C": {"r²SCAN": -13.3, "r²SCAN+rVV10": -13.3, "PBEsol": -12.6, "RPBE": -13.5}, "400 °C": {"r²SCAN": -7.4, "r²SCAN+rVV10": -7.4, "PBEsol": -7.0, "RPBE": -7.5}, "800 °C": {"r²SCAN": -4.7, "r²SCAN+rVV10": -4.7, "PBEsol": -4.4, "RPBE": -4.7}}, "in r²SCAN": {"form": "The guest lies 2.08 Å from the nearest site, which is one of W. Site with no atom of its own within 0.7 Å: W (2.1 Å from the guest).", "guest's nearest atoms' distances, Å": {"W": [2.09, 2.09, 2.09, 2.1, 2.13], "C": [2.53, 2.53]}, "guest's Bader charge, e": -1.45, "guest's Bader volume, Å³": 9.5, "quanta of the guest's vibrations, meV": [61, 70, 79], "relaxation volume, Å³": -0.5, "strain energy of the fixed cell, eV": 0.0, "atoms around the guest (x y z from it, Å)": "W -1.70 -0.03 -1.21; W -0.85 1.46 1.23; W 0.84 1.45 -1.26; W -0.82 -1.56 1.15; W 1.71 0.01 1.27; C -0.02 -0.02 -2.53; C 0.00 -0.04 2.53; C 2.58 1.43 -0.04; C -2.58 1.47 0.02; C 0.04 -2.98 -0.09"}}}, "notes_on_the_results": {"doubts": ["This crystal has empty places, and in the lowest interstitial at least one of its atoms has left its own site, which may take a high barrier. The values assume that such an atom stays near, though it may go off altogether and leave the guest with a vacancy. By the quicker settings, the guest in the undisturbed crystal lies about 0.2 eV higher, and would have a higher solution energy, a stronger binding to vacancies and perhaps a lower barrier, by up to that much."]}, "run_times": ["a perfect crystal, relaxed in r²SCAN in VASP, 4 runs (1 to 9 atoms): 68 to 2,898 s each on 32 vCPUs (AMD EPYC).", "a perfect crystal, relaxed in PBEsol in VASP, 3 runs (1 to 9 atoms): 49 to 1,292 s each on 32 vCPUs (AMD EPYC, Intel Xeon).", "a perfect crystal, relaxed in RPBE in VASP, 3 runs (1 to 9 atoms): 35 to 845 s each on 32 vCPUs (AMD EPYC, Intel Xeon).", "a perfect crystal, relaxed in r²SCAN+rVV10 in VASP, 3 runs (1 to 9 atoms): 68 to 3,375 s each on 32 vCPUs (AMD EPYC, Intel Xeon).", "a reference gas, relaxed in r²SCAN in VASP, with its vibrations, 3 runs (2 to 4 atoms): 197 to 542 s each on 16 vCPUs (AMD EPYC).", "a reference gas, relaxed in PBEsol in VASP, with its vibrations, 3 runs (2 to 4 atoms): 131 to 211 s each on 16 vCPUs (AMD EPYC).", "a reference gas, relaxed in RPBE in VASP, with its vibrations, 3 runs (2 to 4 atoms): 90 to 210 s each on 16 vCPUs (AMD EPYC).", "a reference gas, relaxed in r²SCAN+rVV10 in VASP, with its vibrations, 3 runs (2 to 4 atoms): 550 to 1,448 s each on 16 vCPUs (AMD EPYC).", "single points in r²SCAN and r²SCAN+rVV10 in VASP, with Bader charges by critic2, and r²SCAN's levels on the fine mesh, 13 runs (107 to 109 atoms): 2,385 to 12,478 s each on 32 vCPUs (AMD EPYC, Intel Xeon).", "a PBEsol single point in VASP, on the coarse mesh, 13 runs (107 to 109 atoms): 502 to 1,053 s each on 16 vCPUs (AMD EPYC, Intel Xeon).", "a RPBE single point in VASP, on the coarse mesh, 13 runs (107 to 109 atoms): 789 to 1,592 s each on 16 vCPUs (AMD EPYC, Intel Xeon).", "a search for forms and paths with the learned potential PET-OMat-S 1.0, which only proposes structures (109 atoms): 879 s on 8 vCPUs (Intel Xeon).", "a search for forms and paths with the learned potential PET-MAD-S 1.6, which only proposes structures (109 atoms): 2,302 s on 8 vCPUs (AMD EPYC).", "the choice of the next runs, with any further paths from the learned potential PET-OMat-S 1.0, 8 runs: 3 to 247 s each on 4 vCPUs (AMD EPYC).", "a r²SCAN single point in VASP, to screen a proposed structure, 65 runs (107 to 109 atoms): 462 to 1,393 s each on 16 vCPUs (AMD EPYC, Intel Xeon).", "a r²SCAN relaxation in VASP, with the guest's force constants, 9 runs (108 to 109 atoms): 1,937 to 3,615 s each on 32 vCPUs (AMD EPYC, Intel Xeon).", "a r²SCAN search for a saddle in VASP, with the guest's force constants and a descent to its ends, 5 runs (109 atoms): 4,128 to 8,593 s each on 32 vCPUs (AMD EPYC).", "PBEsol single points in VASP, with and without spin, 4 runs (108 to 109 atoms): 1,632 to 3,733 s each on 16 vCPUs (AMD EPYC, Intel Xeon).", "a search for single sites' forms with the learned potential PET-MAD-S 1.6, which only proposes structures, 2 runs (107 atoms): 617 to 965 s each on 4 vCPUs (AMD EPYC).", "a search for single sites' forms with the learned potential PET-OMat-S 1.0, which only proposes structures, 2 runs (107 atoms): 486 to 820 s each on 4 vCPUs (AMD EPYC).", "a r²SCAN relaxation in VASP, 3 runs (107 atoms): 1,054 to 1,971 s each on 32 vCPUs (AMD EPYC).", "a search for the guest's forms at a vacancy with the learned potential PET-OMat-S 1.0, which only proposes structures, 4 runs (108 atoms): 191 to 341 s each on 8 vCPUs (AMD EPYC).", "a search for the guest's forms at a vacancy with the learned potential PET-MAD-S 1.6, which only proposes structures, 2 runs (108 atoms): 443 to 447 s each on 8 vCPUs (AMD EPYC)."]}